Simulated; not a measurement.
{"property": "how strain changes a point defect's energies", "host": "zinc-blende ZnS", "formula": "ZnS", "defect": "Ni on a site of Zn", "symbol": "Ni_Zn", "method": "Plane-wave PAW DFT, in a supercell of 256 sites with one k-point away from Γ, Gaussian smearing of 0.01 eV and no symmetry, at 0 K and without vibrations, dispersion or spin–orbit coupling. Each charge starts from its own lowest site, structure and spin, which a search of many sites, rebonded shapes and random moves had found in r²SCAN and HSE06, without strain. HSE06 relaxed the atoms to 0.005 eV/Å without strain, and to 0.01 at each strain of the series. DD-r²SCAN and r²SCAN each moved the atoms again, without strain. Each method has its own lattice and elastic constants, and its cutoff's middle is 390 eV in HSE06, 570 eV in DD-r²SCAN and 570 eV in r²SCAN. DD-r²SCAN is a dielectric-dependent global hybrid on r²SCAN, whose 18.4% of exact exchange is the inverse of r²SCAN's optical permittivity. G₀W₀ gives only the slope of the host's gap, on r²SCAN's orbitals and lattice and among 6×6×6 k-points. Each relaxed cell was searched for lower electronic states, with an open shell's net spin held. A strained one starts from the unstrained structure and magnetic order, so another form may come lower under strain. Dipoles come from the stress less the perfect supercell's, averaged over the defect's own symmetry. Charged formation energies have Kumagai and Oba's correction, with r²SCAN's static permittivity and its slope in the strain. Their dipoles take the band edge's own slope, in place of the program's estimated offset.", "known_error": "Against measurements, and as a share of their mean size, HSE06 missed the volumes of 12 dopants in Si, Ge, GaAs and diamond by 20% on average, the pressure shifts of 16 levels in Si, Ge, GaAs and InP by 19%, and the traceless dipoles of 6 defects in Si and diamond by 26%, with every clear sign right. Most of those levels' shifts are largely the band's own. No other host was checked, and so no oxide or nitride.", "definitions": "Strain and stress are positive in tension. The conventional cell's a lies along x and its b in the plane of x and y, and tensors are listed as xx, yy, zz, yz, xz and xy. The elastic dipole is minus the formation energy's slope in the strain, with the atoms' chemical potentials fixed. The relaxation volume is that energy's slope in the pressure, where 1 Å³ is 6.24 meV/GPa. It's the crystal's change of volume at a fixed number of sites. An atom's listed neighbours are only its nearest, and may leave out bonds that are over about a tenth longer. A charged defect's values depend on where its electrons go, and have the Fermi level tied to the valence band's top unless they name the conduction band. Where a strain splits either edge, dipoles and slopes take its mean, while the series takes the highest valence state and the lowest conduction one. Under biaxial strain the crystal is a film on the named plane with a free face, and under uniaxial stress a bar along the named direction with free sides, both by linear elasticity. Slopes are for the printed orientation under each equivalent plane or direction. The series takes at each sign the one that lowers the energy most, as if the defect could turn. Each charge is oriented and turned by itself, so the difference of two charges' printed slopes needn't be a level's.", "notes": [], "host_crystal": {"space_group": "F-43m", "a_b_c_Å": {"HSE06": [5.425, 5.425, 5.425], "DD-r²SCAN": [5.393, 5.393, 5.393], "r²SCAN": [5.39, 5.39, 5.39]}, "volume_per_atom_Å3": {"HSE06": 19.96, "DD-r²SCAN": 19.61, "r²SCAN": 19.58}, "bulk_modulus_GPa": {"HSE06": 75, "DD-r²SCAN": 80, "r²SCAN": 79}, "elastic_constants_in_HSE06_GPa": {"C11": 103, "C12": 61, "C44": 48}, "band_gap_eV": {"HSE06": 3.28, "DD-r²SCAN": 3.93, "r²SCAN": 2.71}, "gap_under_pressure_meV_per_GPa": {"HSE06": 63.2, "DD-r²SCAN": 61.7, "r²SCAN": 58.5, "G₀W₀": 63.8}, "dipole_to_add_per_unit_charge_for_the_conduction_band_in_HSE06_eV": [4.7, 4.7, 4.7, 0.0, 0.0, 0.0]}, "states": [{"charge": 0, "net_spin_μB": 2, "structure_in_HSE06": {"point_group_within_0.04_Å": "3m", "in_words": "One Ni has 4 S at 2.32 to 2.33 Å, and lies on a site of Zn, which in the perfect crystal has 4 neighbours at a mean 2.35 Å. The largest moments, in μB, are 1.67 on Ni.", "nearest_atoms_Å": ["Ni 0.00 0.00 0.00", "S 1.39 1.39 1.25", "S 1.38 -1.25 -1.39", "S -1.25 1.38 -1.39", "S -1.35 -1.35 1.34"]}, "Bader_charges_and_volumes_in_HSE06": "Ni +0.94 e and 13.2 Å³; the perfect host's S -0.98 e and 26.7 Å³; the perfect host's Zn +0.98 e and 13.2 Å³", "elastic_dipole_eV": {"HSE06": [-0.9, -0.9, -0.9, -0.8, -0.8, 0.8], "DD-r²SCAN": [-0.6, -0.6, -0.6, -0.8, -0.8, 0.8], "r²SCAN": [-1.4, -1.4, -1.4, -1.0, -1.0, 1.0]}, "relaxation_volume_Å3": {"HSE06": -1.8, "DD-r²SCAN": -1.3, "r²SCAN": -2.9}, "slopes_of_the_formation_energy": {"meV_per_%_of_biaxial_strain": {"(0 0 1), (0 1 0), (1 0 0)": {"HSE06": 7, "DD-r²SCAN": 5, "r²SCAN": 12}}, "meV_per_%_of_strain_under_uniaxial_stress": {"[1 1 0], [1 0 -1], [0 1 -1]": {"HSE06": -5, "DD-r²SCAN": -5, "r²SCAN": -3}, "[1 -1 0], [0 1 1], [1 0 1]": {"HSE06": 12, "DD-r²SCAN": 10, "r²SCAN": 15}}}}, {"charge": -1, "net_spin_μB": 1, "structure_in_HSE06": {"point_group_within_0.04_Å": "3m", "in_words": "One Ni has 4 S at 2.32 to 2.33 Å, and lies on a site of Zn, which in the perfect crystal has 4 neighbours at a mean 2.35 Å. The largest moments, in μB, are 0.95 on Ni.", "nearest_atoms_Å": ["Ni 0.00 0.00 0.00", "S -1.40 -1.31 1.31", "S 1.31 1.40 1.31", "S 1.31 -1.31 -1.40", "S -1.35 1.35 -1.35"]}, "Bader_charges_and_volumes_in_HSE06": "Ni +0.54 e and 14.6 Å³", "elastic_dipole_eV": {"HSE06": [-2.1, -2.1, -2.1, 0.6, -0.6, 0.6], "DD-r²SCAN": [-2.3, -2.3, -2.3, 0.6, -0.6, 0.6], "r²SCAN": [-2.9, -2.9, -2.9, 0.8, -0.8, 0.8]}, "relaxation_volume_Å3": {"HSE06": -4.4, "DD-r²SCAN": -4.5, "r²SCAN": -5.9}, "relaxation_volume_with_the_Fermi_level_at_the_conduction_band_Å3": {"HSE06": -14.5, "DD-r²SCAN": -14.4, "r²SCAN": -15.3}, "slopes_of_the_formation_energy": {"meV_per_%_of_biaxial_strain": {"(0 0 1), (0 1 0), (1 0 0)": {"HSE06": 17, "DD-r²SCAN": 18, "r²SCAN": 23}}, "meV_per_%_of_strain_under_uniaxial_stress": {"[1 1 0], [1 0 -1], [0 1 1]": {"HSE06": 3, "DD-r²SCAN": 4, "r²SCAN": 5}, "[1 -1 0], [0 1 -1], [1 0 1]": {"HSE06": 14, "DD-r²SCAN": 15, "r²SCAN": 19}}}}], "levels": [{"transition": "(0/-1)", "above_the_valence_band_eV": {"HSE06": 2.34, "DD-r²SCAN": 2.79, "r²SCAN": 1.86}, "growth_of_its_distance_from_the_valence_band_meV_per_GPa": {"HSE06": -16, "DD-r²SCAN": -20, "r²SCAN": -19}, "growth_of_its_distance_from_the_conduction_band_meV_per_GPa": {"HSE06": 79, "DD-r²SCAN": 82, "r²SCAN": 77}}], "agreement_of_the_methods": "Each of the defect's volumes and slopes has 3 methods. Of the 9 that aren't close to zero, they agree on every sign, and their range is a median 28% of the largest size. They agree on the order of the charges' volumes.", "series_in_HSE06": {"hydrostatic_pressure": {"volume_change_%": [-1.5, 0.0, 1.5], "pressure_GPa": [1.16, 0.0, -1.09], "band_gap_eV": [3.355, 3.284, 3.213], "charge_0": {"change_in_formation_energy_meV": [-13, 0, 12], "mean_distance_from_Ni_to_its_4_nearest_S_Å": [2.312, 2.324, 2.336]}, "charge_-1": {"change_in_formation_energy_meV": [-32, 0, 29], "mean_distance_from_Ni_to_its_4_nearest_S_Å": [2.31, 2.324, 2.339]}, "(0/-1)_above_the_valence_band_eV": [2.326, 2.345, 2.362]}, "biaxial_strain_on_(0 0 1)_unless_another_is_named": {"strain_%": [-2.0, -1.0, 0.0, 1.0, 2.0], "stress_GPa": [-1.97, -0.95, 0.0, 0.9, 1.75], "volume_change_per_unit_strain": 0.82, "band_gap_eV": [3.3, 3.295, 3.284, 3.194, 3.108], "rise_of_the_valence_top_beyond_its_mean_slope_meV": [58, 27, 0, 50, 95], "what_spin–orbit_coupling_would_add_to_that_rise_meV": [-1, -1, 0, -14, -19], "charge_0": {"change_in_formation_energy_meV": [-28, -11, 0, -2, -10], "mean_distance_from_Ni_to_its_4_nearest_S_Å": [2.31, 2.317, 2.324, 2.33, 2.336]}, "charge_-1": {"change_in_formation_energy_meV": [-103, -48, 0, -45, -98], "mean_distance_from_Ni_to_its_4_nearest_S_Å": [2.309, 2.316, 2.324, 2.331, 2.338]}, "(0/-1)_above_the_valence_band_eV": [2.269, 2.308, 2.345, 2.302, 2.257]}, "uniaxial_stress_along_[1 1 0]_unless_another_is_named": {"strain_%": [-1.0, 0.0, 1.0], "stress_GPa": [-0.96, 0.0, 0.93], "volume_change_per_unit_strain": 0.42, "band_gap_eV": [3.26, 3.284, 3.237], "rise_of_the_valence_top_beyond_its_mean_slope_meV": [42, 0, 25], "what_spin–orbit_coupling_would_add_to_that_rise_meV": [-13, 0, -5], "charge_0": {"direction": ["[1 -1 0]", null, "[1 1 0]"], "change_in_formation_energy_meV": [-12, 0, -13], "mean_distance_from_Ni_to_its_4_nearest_S_Å": [2.32, 2.324, 2.326]}, "charge_-1": {"direction": ["[1 -1 0]", null, "[1 1 0]"], "change_in_formation_energy_meV": [-58, 0, -23], "mean_distance_from_Ni_to_its_4_nearest_S_Å": [2.32, 2.324, 2.328]}, "(0/-1)_above_the_valence_band_eV": [2.299, 2.345, 2.335]}}, "run_times": ["HSE06 relaxation and search for lower states of the perfect supercell, in the DFT code (256 atoms): 50 s on one H200.", "HSE06 relaxation and search for lower states, in the DFT code, 2 runs (256 atoms): 107 to 186 s each on one H100.", "HSE06 relaxations and searches for lower states under strain of the perfect supercell, in the DFT code, 4 runs (256 atoms): 87 to 178 s each on one H200.", "HSE06 relaxations and searches for lower states under strain, in the DFT code, 2 runs (256 atoms): 894 to 1,522 s each on one H100.", "DD-r²SCAN relaxation and search for lower states of the perfect supercell, in the DFT code (256 atoms): 98 s on one H200.", "DD-r²SCAN relaxation and search for lower states, in the DFT code, 2 runs (256 atoms): 236 to 434 s each on one H100.", "r²SCAN relaxation and search for lower states of the perfect supercell, in the DFT code (256 atoms): 295 s on 32 vCPUs (AMD EPYC).", "r²SCAN relaxation and search for lower states, in the DFT code, 2 runs (256 atoms): 1,115 to 2,307 s each on 32 vCPUs (AMD EPYC 9755)."]}